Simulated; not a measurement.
{"material": "Pbca HfO₂(001) on P6₃mc CdS(11-20)", "family": "junctions of semiconductors and insulators", "design": {"substrate": "CdS", "film": "HfO2 Pbca", "fit": 1}, "method": "One abrupt interface between two stoichiometric slabs in vacuum, at 0 K, with the film strained to the substrate. Indices are on the axes of each space group's standard setting. Each crystal was relaxed beforehand in r²SCAN+rVV10 in VASP. The learned potential PET-MAD ranked its faces and endings, and with D3 chose the arrangement, and but for magnetic metals and some other magnets set the film's thinning and inner displacements and each slab's far face, which DFT holds as they are. r²SCAN+rVV10 in our DFT code (PAW, 480 eV, dipole correction) relaxed up to 6 Å on each side of the interface, and the same atoms of each slab alone, for up to three pairs of endings. The values are those of the pair with the highest work of separation less the cost of its two cuts, which is the potential's less what the bare slabs gain in DFT. Band edges are those of the unstrained bulk crystals in HSE06, plus any spin–orbit shift from r²SCAN in VASP, lined up by the atoms' potentials in each slab's middle, and followed to the interface along any field there.", "check_against_measurements": {"summary": "The valence offsets were compared with published measurements on 103 pairs, whatever face was measured, and the conduction offsets on 40, many of them derived from measured gaps. They were 0.91 and 0.93 eV off (root mean square). Half of the valence offsets were within 0.38 eV, but 19 missed by over 1 eV, and the worst by 3.9 eV. Sorted afterwards, those with a face that is said to be made neutral by a partly filled plane, or with a warning of a field, did no better than predicting no change, and those with a gap of over 6 eV were about 1.2 eV off. The work and the dipole are unchecked. About a fifth of the library was added after this comparison: most of its magnets, ordered alloys and semimetals, every crystal of over 24 atoms, and those with Pr, Nd or a noble gas.", "properties": {"valence offset": {"bar": "missed, with a mean error in a change of 0.92 eV, against a bar of 0.35 and 1.76 for predicting no change", "least_change_taken_as_resolved": "0.95 eV"}, "conduction offset": {"bar": "missed, with a mean error in a change of 0.70 eV, against a bar of 0.35 and 1.42 for predicting no change", "least_change_taken_as_resolved": "0.95 eV"}}}, "warnings": ["Nothing tests how far the two crystals would react in time, or whether this interface could be grown. Other faces, endings or oxygen contents can give very different values."], "caution": "Some of these results are doubtful; see the notes after them.", "substrate": {"formula": "CdS", "space_group": "P6_3mc", "lattice_lengths_A": [4.149, 4.149, 6.761], "face": "(11-20)", "cells_in_the_ending": 1, "outer_planes_before_relaxing": "Cd₂S₂, Cd₂S₂ at 2.1 Å", "on_the_relaxed_bare_face": "each element's outermost atom lies at a depth of 0.0 Å for S and 0.6 Å for Cd", "hse06_gap_eV": 2.19, "r2scan_rvv10_gap_without_spin_orbit_coupling_eV": 1.59, "spin_orbit_coupling_included": true, "bare_ionisation_energy_eV": 6.68, "bare_electron_affinity_eV": 4.49}, "film": {"formula": "HfO2", "space_group": "Pbca", "lattice_lengths_A": [5.037, 9.968, 5.214], "face": "(001)", "cells_in_the_ending": 1, "outer_planes_before_relaxing": "O₂, O₂ at 0.6 Å, Hf₂ at 1.1 Å, Hf₂ at 1.4 Å (the cut goes through a plane of O₄, and leaves it partly filled, with O₂)", "on_the_relaxed_bare_face": "each element's outermost atom lies at a depth of 0.0 Å for O and 0.8 Å for Hf", "note": "The lattice lengths are the unstrained crystal's, and the bare levels the strained film's.", "hse06_gap_eV": 6.01, "r2scan_rvv10_gap_without_spin_orbit_coupling_eV": 4.88, "spin_orbit_coupling_included": true, "bare_ionisation_energy_eV": 8.26, "bare_electron_affinity_eV": 2.26}, "fit": "2 cells of HfO₂(001) on 2 of CdS(11-20), with [100] along [1-101], in 97.2 Å² and 240 atoms; the film is strained by +1.5% and −4.6% in the plane and +1.2% along its normal", "values": {"valence_offset_eV": -1.67, "conduction_offset_eV": 2.15, "work_of_separation_J_per_m2": 0.82, "shortest_distance_across_A": 2.26, "interface_dipole_eV": -0.08, "alignment": "straddling (type I), with the lower conduction edge in CdS and the higher valence edge in CdS"}, "standard_errors": {}, "definitions": {"valence_offset_eV": "The film's valence edge less the substrate's.", "conduction_offset_eV": "The film's conduction edge less the substrate's.", "work_of_separation_J_per_m2": "The energy to part the interface into two relaxed slabs, with the film still strained.", "shortest_distance_across_A": "The shortest distance between an atom of the substrate and one of the film.", "interface_dipole_eV": "How far joining raises the film's levels against the substrate's, from where a common vacuum level puts them."}, "search": ["the learned potential PET-MAD, with D3's dispersion, relaxed 32 placings, and has a work of separation of 0.80 J/m² for this one", "CdS ends, before relaxing and in one cell of its face, in Cd₂S₂, Cd₂S₂ at 2.1 Å", "HfO₂ ends, before relaxing and in one cell of its face, in O₂, O₂ at 0.6 Å, Hf₂ at 1.1 Å, Hf₂ at 1.4 Å (the cut goes through a plane of O₄, and leaves it partly filled, with O₂)"], "other_endings": [], "bonding": "shortest distance across 2.26 Å (O–Cd, the film's atom first); contacts within 1.17 times their covalent radii and 0.7 Å of both atoms' shortest: O–Cd 4.1 per nm² at 2.26–2.41 Å, Hf–S 4.1 per nm² at 2.67–2.80 Å", "structure": {"cell_A": [[6.761, 7.187, 0.0], [-6.761, 7.187, 0.0], [0.0, 0.0, 50.4]], "symbols": "Cd Cd S S Cd Cd S S Cd Cd S S Cd Cd S S Cd Cd S S Cd Cd S S Cd Cd S S Cd Cd S S Cd Cd S S Cd Cd S S Cd Cd S S Cd Cd S S Cd Cd S S Cd Cd S S Cd Cd S S Cd Cd S S Cd Cd S S Cd Cd S S O O O O Hf Hf Hf Hf O O O O O O O O Hf Hf Hf Hf O O O O O O O O Hf Hf Hf Hf O O O O O O O O Hf Hf Hf Hf O O O O O O O O Hf Hf Hf Hf O O O O O O O O Hf Hf Hf Hf O O O O O O O O Hf Hf Hf Hf O O O O O O O O Hf Hf Hf Hf O O O O O O O O Hf Hf Hf Hf O O O O O O O O Hf Hf Hf Hf O O O O O O O O Hf Hf Hf Hf O O O O O O O O Hf Hf Hf Hf O O O O O O O O Hf Hf Hf Hf O O O O O O O O Hf Hf Hf Hf O O O O", "substrate_atoms": 72, "positions_from_the_learned_potential_A": [[-0.33, 4.38, 7.54], [-3.71, 9.99, 7.54], [4.12, 4.92, 6.92], [0.74, 2.27, 6.92], [-0.01, 1.17, 9.04], [3.37, 6.02, 9.04], [-2.57, 8.43, 9.14], [0.81, 5.95, 9.14], [-0.02, 4.77, 11.23], [-3.4, 9.6, 11.23], [4.19, 4.81, 11.16], [0.81, 2.37, 11.16], [0.0, 1.2, 13.26], [3.38, 5.99, 13.26], [-2.54, 8.38, 13.26], [0.84, 5.99, 13.26], [0.0, 4.79, 15.33], [-3.38, 9.58, 15.33], [4.22, 4.79, 15.33], [0.84, 2.4, 15.33], [0.0, 1.2, 17.41], [3.38, 5.99, 17.41], [-2.54, 8.38, 17.41], [0.84, 5.99, 17.41], [-0.01, 4.75, 19.44], [-3.36, 9.63, 19.46], [4.22, 4.83, 19.5], [0.85, 2.37, 19.49], [-0.08, 1.2, 21.55], [3.39, 5.93, 21.66], [-2.48, 8.34, 21.44], [0.87, 5.98, 21.46], [0.08, 4.82, 23.53], [-3.62, 9.16, 23.49], [4.06, 4.43, 23.56], [0.69, 2.37, 23.64], [-0.33, 11.57, 7.54], [3.05, 9.99, 7.54], [-2.64, 4.92, 6.92], [0.74, 9.46, 6.92], [-0.01, 8.35, 9.04], [-3.39, 6.02, 9.04], [4.19, 8.43, 9.14], [0.81, 13.13, 9.14], [-0.02, 11.95, 11.23], [3.36, 9.6, 11.23], [-2.57, 4.81, 11.16], [0.81, 9.56, 11.16], [0.0, 8.38, 13.26], [-3.38, 5.99, 13.26], [4.22, 8.38, 13.26], [0.84, 13.18, 13.26], [0.0, 11.98, 15.33], [3.38, 9.58, 15.33], [-2.54, 4.79, 15.33], [0.84, 9.58, 15.33], [0.0, 8.38, 17.41], [-3.38, 5.99, 17.41], [4.22, 8.38, 17.41], [0.84, 13.18, 17.41], [0.0, 11.96, 19.44], [3.38, 9.49, 19.54], [-2.55, 4.71, 19.44], [0.84, 9.57, 19.47], [0.05, 8.35, 21.56], [-3.38, 5.97, 21.44], [4.18, 8.36, 21.68], [0.83, 13.21, 21.49], [-0.23, 11.71, 23.15], [3.75, 10.03, 23.57], [-2.44, 5.25, 23.63], [1.17, 9.6, 23.42], [-1.5, 2.13, 43.48], [0.38, 11.25, 43.48], [-5.96, 7.55, 43.15], [-1.48, 5.25, 43.21], [3.64, 9.33, 42.42], [0.33, 12.92, 42.47], [0.08, 1.98, 42.25], [-2.99, 6.03, 42.26], [-3.73, 3.98, 41.86], [5.34, 6.43, 41.89], [-1.63, 2.27, 40.92], [-3.26, 7.79, 40.98], [3.43, 7.65, 41.11], [-4.89, 5.96, 41.07], [-1.99, 5.68, 40.47], [0.39, 0.98, 40.46], [5.22, 7.59, 39.95], [1.93, 11.31, 39.96], [-1.4, 3.88, 39.58], [-4.71, 7.49, 39.53], [-0.73, 13.11, 39.09], [3.46, 10.42, 39.05], [0.39, 3.79, 38.49], [-4.61, 5.64, 38.51], [-1.27, 1.96, 38.35], [0.49, 11.0, 38.33], [-5.75, 7.75, 37.73], [-1.62, 4.98, 37.76], [3.67, 9.27, 37.27], [0.35, 12.88, 37.29], [0.24, 2.28, 36.92], [-3.21, 5.85, 36.89], [2.9, 10.98, 36.46], [5.53, 6.57, 36.43], [-1.59, 2.35, 35.83], [-3.3, 7.73, 35.85], [3.48, 7.74, 35.72], [-4.99, 5.93, 35.7], [-2.18, 5.59, 35.09], [0.46, 1.18, 35.12], [5.31, 7.66, 34.63], [1.86, 11.24, 34.65], [-1.4, 3.88, 34.28], [-4.72, 7.49, 34.26], [-0.68, 13.14, 33.82], [3.45, 10.37, 33.79], [0.43, 3.81, 33.19], [-4.62, 5.61, 33.21], [-1.26, 2.01, 33.08], [0.45, 11.0, 33.06], [-5.75, 7.75, 32.45], [-1.62, 4.98, 32.48], [3.67, 9.27, 31.99], [0.35, 12.88, 32.02], [0.24, 2.28, 31.64], [-3.21, 5.85, 31.62], [2.9, 10.98, 31.18], [5.53, 6.57, 31.15], [-1.6, 2.4, 30.54], [-3.37, 7.74, 30.52], [3.46, 7.73, 30.57], [-5.0, 5.93, 30.38], [-2.15, 5.6, 29.76], [0.46, 1.16, 29.84], [5.25, 7.72, 29.44], [1.88, 11.29, 29.3], [-1.36, 3.87, 29.03], [-4.78, 7.45, 28.87], [-0.78, 13.21, 28.53], [3.52, 10.52, 28.35], [0.28, 3.93, 27.85], [-4.66, 5.66, 27.83], [-1.19, 1.99, 27.88], [0.47, 10.91, 27.83], [-6.08, 7.71, 26.78], [-1.49, 5.65, 26.46], [3.76, 9.18, 26.76], [-0.64, 13.3, 26.54], [0.28, 2.45, 26.37], [-3.39, 5.92, 26.18], [2.73, 10.8, 25.89], [4.4, 6.79, 25.82], [-1.54, 2.45, 25.44], [-3.47, 7.77, 25.32], [1.88, 5.72, 43.48], [-3.0, 7.65, 43.48], [-2.58, 11.14, 43.15], [1.9, 8.84, 43.21], [0.26, 5.74, 42.42], [-3.05, 9.32, 42.47], [3.46, 5.57, 42.25], [0.39, 9.62, 42.26], [-0.35, 7.57, 41.86], [1.96, 2.83, 41.89], [1.75, 5.86, 40.92], [0.12, 11.38, 40.98], [0.05, 4.05, 41.11], [-1.51, 9.56, 41.07], [1.39, 9.28, 40.47], [3.77, 4.57, 40.46], [1.84, 4.0, 39.95], [-1.45, 7.72, 39.96], [1.98, 7.47, 39.58], [-1.33, 11.08, 39.53], [-4.11, 9.52, 39.09], [0.08, 6.82, 39.05], [3.77, 7.38, 38.49], [-1.23, 9.23, 38.51], [2.11, 5.55, 38.35], [-2.89, 7.41, 38.33], [-2.37, 11.34, 37.73], [1.76, 8.57, 37.76], [0.29, 5.68, 37.27], [-3.03, 9.29, 37.29], [3.62, 5.87, 36.92], [0.18, 9.44, 36.89], [-0.48, 7.39, 36.46], [2.15, 2.97, 36.43], [1.79, 5.94, 35.83], [0.08, 11.32, 35.85], [0.1, 4.14, 35.72], [-1.61, 9.52, 35.7], [1.21, 9.18, 35.09], [3.84, 4.77, 35.12], [1.93, 4.07, 34.63], [-1.52, 7.64, 34.65], [1.98, 7.47, 34.28], [-1.34, 11.08, 34.26], [-4.06, 9.54, 33.82], [0.07, 6.77, 33.79], [3.81, 7.4, 33.19], [-1.24, 9.2, 33.21], [2.12, 5.6, 33.08], [-2.93, 7.4, 33.06], [-2.37, 11.34, 32.45], [1.76, 8.57, 32.48], [0.29, 5.68, 31.99], [-3.03, 9.29, 32.02], [3.62, 5.87, 31.64], [0.18, 9.44, 31.62], [-0.48, 7.39, 31.18], [2.15, 2.97, 31.15], [1.77, 5.94, 30.52], [0.09, 11.33, 30.54], [0.12, 4.14, 30.45], [-1.61, 9.55, 30.53], [1.27, 9.2, 29.78], [3.81, 4.72, 29.82], [1.89, 4.06, 29.26], [-1.58, 7.7, 29.42], [1.94, 7.43, 29.05], [-1.31, 11.12, 28.99], [-4.28, 9.49, 28.34], [0.02, 6.97, 28.38], [3.68, 7.7, 28.16], [-1.52, 9.31, 28.19], [2.23, 5.59, 27.82], [-2.96, 7.4, 27.76], [-2.11, 11.43, 26.9], [1.69, 8.43, 26.74], [0.01, 7.0, 26.36], [-2.88, 9.24, 26.68], [2.99, 5.24, 26.01], [0.76, 10.19, 25.97], [-0.84, 8.76, 25.77], [2.3, 3.25, 25.96], [1.22, 5.93, 25.17], [0.33, 12.12, 25.31]], "relaxed_positions_A": [[-0.33, 4.38, 7.54], [-3.71, 9.99, 7.54], [4.12, 4.92, 6.92], [0.74, 2.27, 6.92], [-0.01, 1.17, 9.04], [3.37, 6.02, 9.04], [-2.57, 8.43, 9.14], [0.81, 5.95, 9.14], [-0.02, 4.77, 11.23], [-3.4, 9.6, 11.23], [4.19, 4.81, 11.16], [0.81, 2.37, 11.16], [0.0, 1.2, 13.26], [3.38, 5.99, 13.26], [-2.54, 8.38, 13.26], [0.84, 5.99, 13.26], [0.0, 4.79, 15.33], [-3.38, 9.58, 15.33], [4.22, 4.79, 15.33], [0.84, 2.4, 15.33], [0.0, 1.2, 17.41], [3.38, 5.99, 17.41], [-2.54, 8.38, 17.41], [0.84, 5.99, 17.41], [-0.01, 4.75, 19.43], [-3.37, 9.64, 19.45], [4.23, 4.83, 19.5], [0.85, 2.37, 19.49], [-0.07, 1.2, 21.53], [3.4, 5.92, 21.67], [-2.47, 8.34, 21.43], [0.88, 5.97, 21.45], [0.09, 4.81, 23.51], [-3.61, 9.16, 23.48], [4.08, 4.42, 23.59], [0.7, 2.35, 23.65], [-0.33, 11.57, 7.54], [3.05, 9.99, 7.54], [-2.64, 4.92, 6.92], [0.74, 9.46, 6.92], [-0.01, 8.35, 9.04], [-3.39, 6.02, 9.04], [4.19, 8.43, 9.14], [0.81, 13.13, 9.14], [-0.02, 11.95, 11.23], [3.36, 9.6, 11.23], [-2.57, 4.81, 11.16], [0.81, 9.56, 11.16], [0.0, 8.38, 13.26], [-3.38, 5.99, 13.26], [4.22, 8.38, 13.26], [0.84, 13.18, 13.26], [0.0, 11.98, 15.33], [3.38, 9.58, 15.33], [-2.54, 4.79, 15.33], [0.84, 9.58, 15.33], [0.0, 8.38, 17.41], [-3.38, 5.99, 17.41], [4.22, 8.38, 17.41], [0.84, 13.18, 17.41], [0.0, 11.96, 19.44], [3.37, 9.49, 19.53], [-2.55, 4.7, 19.44], [0.84, 9.57, 19.47], [0.06, 8.34, 21.57], [-3.37, 5.97, 21.44], [4.19, 8.35, 21.67], [0.85, 13.22, 21.49], [-0.2, 11.71, 23.15], [3.77, 10.01, 23.57], [-2.43, 5.24, 23.65], [1.18, 9.59, 23.43], [-1.51, 2.14, 43.48], [0.37, 11.26, 43.48], [-5.97, 7.56, 43.15], [-1.49, 5.26, 43.21], [3.62, 9.34, 42.41], [0.32, 12.93, 42.47], [0.07, 1.98, 42.25], [-3.0, 6.04, 42.26], [-3.74, 3.99, 41.86], [5.33, 6.44, 41.89], [-1.64, 2.28, 40.92], [-3.27, 7.8, 40.98], [3.42, 7.66, 41.11], [-4.9, 5.97, 41.07], [-2.0, 5.69, 40.46], [0.38, 0.99, 40.46], [5.21, 7.6, 39.94], [1.92, 11.32, 39.96], [-1.41, 3.88, 39.58], [-4.72, 7.5, 39.53], [-0.74, 13.12, 39.09], [3.45, 10.42, 39.05], [0.38, 3.8, 38.49], [-4.62, 5.64, 38.51], [-1.28, 1.97, 38.35], [0.48, 11.01, 38.33], [-5.76, 7.76, 37.73], [-1.63, 4.98, 37.76], [3.66, 9.28, 37.27], [0.34, 12.89, 37.29], [0.23, 2.28, 36.91], [-3.22, 5.86, 36.89], [2.89, 10.99, 36.46], [5.52, 6.58, 36.43], [-1.6, 2.36, 35.82], [-3.32, 7.74, 35.85], [3.47, 7.75, 35.72], [-5.0, 5.94, 35.7], [-2.19, 5.6, 35.09], [0.45, 1.19, 35.12], [5.3, 7.67, 34.63], [1.85, 11.24, 34.65], [-1.41, 3.89, 34.28], [-4.73, 7.5, 34.25], [-0.69, 13.15, 33.82], [3.44, 10.38, 33.79], [0.42, 3.81, 33.19], [-4.64, 5.62, 33.21], [-1.27, 2.02, 33.08], [0.43, 11.01, 33.06], [-5.76, 7.76, 32.45], [-1.63, 4.98, 32.48], [3.66, 9.28, 31.99], [0.34, 12.89, 32.01], [0.23, 2.28, 31.64], [-3.22, 5.86, 31.61], [2.89, 10.99, 31.18], [5.52, 6.58, 31.15], [-1.61, 2.41, 30.54], [-3.39, 7.75, 30.53], [3.44, 7.74, 30.58], [-5.01, 5.95, 30.38], [-2.17, 5.6, 29.76], [0.45, 1.18, 29.84], [5.24, 7.73, 29.44], [1.88, 11.3, 29.3], [-1.37, 3.88, 29.02], [-4.81, 7.46, 28.87], [-0.77, 13.22, 28.54], [3.51, 10.51, 28.37], [0.28, 3.93, 27.84], [-4.66, 5.65, 27.83], [-1.19, 2.0, 27.89], [0.46, 10.92, 27.83], [-6.09, 7.7, 26.81], [-1.5, 5.65, 26.5], [3.77, 9.17, 26.76], [-0.65, 13.28, 26.54], [0.28, 2.44, 26.38], [-3.39, 5.91, 26.19], [2.73, 10.79, 25.9], [4.4, 6.8, 25.84], [-1.54, 2.45, 25.46], [-3.46, 7.77, 25.33], [1.87, 5.73, 43.48], [-3.01, 7.66, 43.48], [-2.59, 11.15, 43.15], [1.89, 8.85, 43.21], [0.24, 5.75, 42.41], [-3.06, 9.33, 42.47], [3.45, 5.58, 42.25], [0.38, 9.63, 42.26], [-0.36, 7.58, 41.86], [1.95, 2.84, 41.89], [1.74, 5.87, 40.92], [0.11, 11.39, 40.98], [0.04, 4.06, 41.11], [-1.52, 9.57, 41.07], [1.38, 9.28, 40.46], [3.76, 4.58, 40.46], [1.83, 4.01, 39.94], [-1.46, 7.73, 39.96], [1.97, 7.48, 39.58], [-1.34, 11.09, 39.53], [-4.12, 9.52, 39.09], [0.07, 6.83, 39.05], [3.76, 7.39, 38.49], [-1.24, 9.24, 38.51], [2.1, 5.56, 38.35], [-2.9, 7.42, 38.33], [-2.38, 11.35, 37.73], [1.75, 8.58, 37.76], [0.28, 5.69, 37.27], [-3.04, 9.3, 37.29], [3.61, 5.88, 36.91], [0.16, 9.45, 36.89], [-0.49, 7.4, 36.46], [2.14, 2.98, 36.43], [1.78, 5.95, 35.82], [0.06, 11.33, 35.85], [0.09, 4.15, 35.72], [-1.62, 9.53, 35.7], [1.19, 9.19, 35.09], [3.83, 4.78, 35.12], [1.92, 4.08, 34.63], [-1.53, 7.65, 34.65], [1.97, 7.48, 34.28], [-1.35, 11.09, 34.25], [-4.07, 9.55, 33.82], [0.06, 6.78, 33.79], [3.8, 7.41, 33.19], [-1.26, 9.21, 33.21], [2.11, 5.61, 33.08], [-2.95, 7.41, 33.06], [-2.38, 11.35, 32.45], [1.75, 8.58, 32.48], [0.28, 5.69, 31.99], [-3.04, 9.3, 32.01], [3.61, 5.88, 31.64], [0.16, 9.45, 31.61], [-0.49, 7.4, 31.18], [2.14, 2.98, 31.15], [1.76, 5.95, 30.52], [0.08, 11.34, 30.55], [0.1, 4.16, 30.44], [-1.62, 9.56, 30.53], [1.25, 9.21, 29.78], [3.8, 4.74, 29.81], [1.88, 4.06, 29.26], [-1.6, 7.71, 29.42], [1.93, 7.44, 29.06], [-1.32, 11.13, 29.0], [-4.29, 9.49, 28.36], [0.01, 6.98, 28.39], [3.67, 7.69, 28.17], [-1.52, 9.31, 28.19], [2.22, 5.61, 27.82], [-2.98, 7.41, 27.77], [-2.1, 11.45, 26.91], [1.68, 8.42, 26.75], [0.03, 6.99, 26.37], [-2.88, 9.23, 26.68], [2.99, 5.24, 26.02], [0.76, 10.18, 25.99], [-0.84, 8.74, 25.79], [2.31, 3.25, 25.97], [1.21, 5.92, 25.17], [0.33, 12.11, 25.31]], "largest_force_eV_per_A": 0.064}, "notes_on_the_results": {"warnings": ["HfO₂'s bare levels, and so the dipole, are those of its partly filled plane, and may be far from a real surface's. So may the line-up, where the crystals hardly bond.", "The joined cell has rearranged, moving an atom of O in HfO₂ by 1.4 Å, and another search could end elsewhere.", "Alone, the slab of HfO₂ has rearranged, moving an atom of O by 1.5 Å, much as in the joined cell. Its bare levels are that slab's, and the work is measured against it."]}, "run_times": ["structure search with the learned potential PET-MAD and D3 (240 atoms): 920 s on 16 vCPUs (AMD EPYC).", "r²SCAN+rVV10 potentials and edges of a bulk crystal in our DFT code, 2 runs (4 to 24 atoms): 5 to 12 s each on 16 vCPUs (Intel Xeon).", "HSE06 band edges of a bulk crystal in our DFT code (4 atoms): 23 s on 16 vCPUs (Intel Xeon).", "HSE06 band edges of a bulk crystal in our DFT code (24 atoms): 25 s on 60 vCPUs (AMD EPYC).", "r²SCAN+rVV10 relaxation of a slab in our DFT code, 3 runs (72 to 240 atoms): 27 to 530 s each on 16 vCPUs (AMD EPYC).", "r²SCAN+rVV10 single point of a slab in our DFT code, 3 runs (72 to 240 atoms): 21 to 298 s each on 16 vCPUs (AMD EPYC, Intel Xeon)."]}